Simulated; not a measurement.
{"subject": "Diffusion of N along the Σ9 (114)[1-10] symmetric tilt boundary of Ta (bcc)", "series": ["Solutes and the host's own atoms diffusing along the Σ9 (114)[1-10] symmetric tilt boundary of Ta (bcc), in which the moving element changes", "Diffusion of N along grain boundaries of Ta (bcc), in which the boundary changes", "Diffusion of N along the Σ9 (114)[1-10] symmetric tilt boundary of metals, in which the host changes"], "method": "Plane-wave PAW r²SCAN, at a cutoff of 510 eV, with no spin–orbit coupling, zero-point energy, tunnelling or entropy. The periodic cell has 100 sites and one defect, 8.6 Å from its images. Its size is fixed, as are the atoms at its second boundary, 13.2 Å away. The perfect crystal's cell has 128 sites, and meshes that are about as dense. A learned potential proposed the defect's forms and the hops between them, some of several atoms at once, within about 4.5 Å of the boundary. An optimiser of ours then relaxed on r²SCAN's forces the forms that might be lowest, and the forms and saddles of the lowest routes, aiming at 0.03 eV/Å, on 6 k-points and with a Gaussian smearing of 0.25 eV. Those runs had no spin. For some lesser hop it found only a path that stays under the route's top, and no saddle. Hops in which atoms pass from site to site in a ring round the cell were left out. Each relaxed hop was traced from end to end, in steps that move no atom by more than about 1 Å, so a short one may have no points but its ends and its top. No frequencies were calculated. Each energy is a single point on 29 k-points, with a search for lower electronic states, extrapolated from a smearing of 0.15 eV. There the program solves a few k-points and interpolates to the rest, and the search's trials take a coarser mesh. The other methods are such single points on r²SCAN's deciding structures, on 29 k-points, scaled to their own volume of Ta: PBEsol (480 eV, lengths × 0.9924) and RPBE (480 eV, lengths × 1.0104). Lengths, charges and moments are r²SCAN's. A route is a chain of hops that carries N on without end, at least partly along the named direction, and its migration barrier is its highest point over that defect's lowest form. Each activation energy counts from the lowest state in its own cell, so where the boundary binds the mover it can have a higher one than the crystal and still carry more. An activation energy adds the cost of forming that defect from the lowest state of N in the same cell, with the host's atoms taken from or given to the perfect crystal. N was made to travel only as an interstitial.", "known_errors": "In random cases without a gap, a second search, twice as hard and on another potential, changed the easiest direction's value by 0.03 eV on average (2% of the mean value), and by over 0.1 eV in 4 of 32, and the other direction's by 0.02 eV on average (1% of the mean value), and by over 0.1 eV in 3 of 32. In tests, mostly of metals' grain boundaries, a new search in a cell of about twice the area changed the easiest direction's value by 0.15 eV on average (8% of the mean value), and by over 0.1 eV in 7 of 12, and the other direction's by 0.13 eV on average (6% of the mean value), and by over 0.1 eV in 3 of 11. One ordered boundary or interface at 0 K isn't a real one, which is more disordered and has many routes.", "lab_check": "This sort missed its lab check, of activation energies in metals. Differences between guests in one metal were off by 0.41 eV, or 148% of their measured size. Differences between metals' self-diffusion were off by 0.50 eV, or 54% of their measured size. Most guests' measurements are of the triple product, which includes segregation, and were compared with the route's top over the guest in the perfect crystal. The median of three of our higher-energy boundaries stood for a polycrystal. Each was taken in its easiest direction, though a real polycrystal needs the harder ones too.", "clean_boundary": {"method": "r²SCAN", "crystal": "bcc", "sigma": 9, "disorientation_deg": 38.94, "energy_J_m2": 1.257, "excess_volume_A": 0.2, "work_of_separation_J_m2": 4.51, "roomiest_hole_radius_A": 2.11, "roomiest_hole_radius_in_the_bulk_A": 1.85, "repeat_in_coincidence_cells": 3, "found_by": "A search of 17,600 trials on interatomic potentials, ranked by the learned PET-MAD, varied the grains' slide, the boundary's number of atoms and its repeat, at the crystal's composition. r²SCAN relaxed the lowest candidates, and this is the lowest of those that ended soundly, or the simplest that ties with it."}, "in_the_perfect_crystal": [{"defect": "N on a site", "searched": {"PET-MAD": {"starts": 5, "forms": 1}, "r²SCAN": {"forms": 1}}, "forms": [{"form": "A", "N": {"neighbours_A": {"Ta": [2.11, 2.12, 2.12, 2.12, 2.12]}, "next_atom_beyond_those_A": 3.71, "Voronoi_volume_A3": 13.1, "from_the_nearest_Ta_site_A": 1.59, "Bader_charge_e": -1.74}, "over_the_lowest_form_eV": {"r²SCAN": 0.0}}], "lowest_form_over_the_lowest_state_of_N_here_eV": {"r²SCAN": 2.77, "PBEsol": 2.74, "RPBE": 2.51}}, {"defect": "N as an interstitial", "searched": {"PET-MAD": {"starts": 18, "forms": 1, "paths": 9}, "r²SCAN": {"forms": 1, "paths": 1}}, "forms": [{"form": "A", "N": {"neighbours_A": {"Ta": [2.02, 2.02, 2.22, 2.23, 2.23, 2.23]}, "next_atom_beyond_those_A": 3.7, "Voronoi_volume_A3": 10.0, "Bader_charge_e": -1.84}, "over_the_lowest_form_eV": {"r²SCAN": 0.0}}], "lowest_form_over_the_lowest_state_of_N_here_eV": {"r²SCAN": 0.0, "PBEsol": 0.0, "RPBE": 0.0}, "main_hops": [{"hop": 1, "between_forms": ["A", "A"], "atoms_that_move_A": [["N", 1.65]], "N_at_the_top": {"neighbours_A": {"Ta": [2.01, 2.01, 2.01, 2.01]}, "next_atom_beyond_those_A": 3.04, "Voronoi_volume_A3": 11.3, "Bader_charge_e": -1.7}, "top_over_its_two_ends_eV": {"r²SCAN": [1.55, 1.55]}, "top_over_the_lowest_form_eV": {"r²SCAN": 1.55}}], "lowest_route_in_any_direction": {"hops_in_a_repeat": 2, "repeat_A": 3.3, "highest_hop": 1, "migration_barrier_eV": {"r²SCAN": 1.55, "PBEsol": 1.55, "RPBE": 1.39}}}], "at_the_boundary": [{"defect": "N on a site", "searched": {"PET-MAD": {"starts": 36, "forms": 18}, "r²SCAN": {"forms": 3}}, "forms": [{"form": "A", "N": {"height_A": 1.16, "neighbours_A": {"Ta": [2.04, 2.13, 2.13, 2.16, 2.17]}, "next_atom_beyond_those_A": 3.51, "Voronoi_volume_A3": 12.7, "from_the_nearest_Ta_site_A": 1.45, "Bader_charge_e": -1.74}, "host_atoms_well_off_their_sites": 5, "over_the_lowest_form_eV": {"r²SCAN": 0.0}}, {"form": "B", "N": {"height_A": 2.18, "neighbours_A": {"Ta": [2.08, 2.08, 2.13, 2.14, 2.17]}, "next_atom_beyond_those_A": 3.51, "Voronoi_volume_A3": 12.7, "from_the_nearest_Ta_site_A": 1.83, "Bader_charge_e": -1.75}, "over_the_lowest_form_eV": {"r²SCAN": 0.01}}], "lowest_form_over_the_lowest_state_of_N_here_eV": {"r²SCAN": 1.51, "PBEsol": 1.38, "RPBE": 1.34}}, {"defect": "N as an interstitial", "searched": {"PET-MAD": {"starts": 203, "forms": 88, "paths": 721}, "r²SCAN": {"forms": 24, "paths": 9, "further_tops_looked_at": 40}}, "forms": [{"form": "A", "N": {"height_A": 2.1, "neighbours_A": {"Ta": [2.11, 2.14, 2.17, 2.18, 2.2, 2.2]}, "next_atom_beyond_those_A": 3.53, "Voronoi_volume_A3": 10.3, "Bader_charge_e": -1.84}, "host_atoms_well_off_their_sites": 8, "over_the_lowest_form_eV": {"r²SCAN": 0.0}}, {"form": "B", "N": {"height_A": 2.1, "neighbours_A": {"Ta": [2.11, 2.14, 2.17, 2.18, 2.19, 2.2]}, "next_atom_beyond_those_A": 3.53, "Voronoi_volume_A3": 10.3, "Bader_charge_e": -1.83}, "over_the_lowest_form_eV": {"r²SCAN": 0.03}}, {"form": "C", "N": {"height_A": 2.1, "neighbours_A": {"Ta": [2.11, 2.15, 2.17, 2.18, 2.19, 2.2]}, "next_atom_beyond_those_A": 3.53, "Voronoi_volume_A3": 10.3, "Bader_charge_e": -1.83}, "host_atoms_well_off_their_sites": 9, "over_the_lowest_form_eV": {"r²SCAN": 0.03}}, {"form": "D", "N": {"height_A": 2.1, "neighbours_A": {"Ta": [2.11, 2.14, 2.18, 2.18, 2.2, 2.2]}, "next_atom_beyond_those_A": 3.53, "Voronoi_volume_A3": 10.3, "Bader_charge_e": -1.83}, "over_the_lowest_form_eV": {"r²SCAN": 0.05}}, {"form": "E", "N": {"height_A": 3.42, "neighbours_A": {"Ta": [2.06, 2.08, 2.2, 2.21, 2.22, 2.25]}, "next_atom_beyond_those_A": 3.63, "Voronoi_volume_A3": 10.3, "Bader_charge_e": -1.84}, "over_the_lowest_form_eV": {"r²SCAN": 0.23}}, {"form": "F", "N": {"height_A": 1.23, "neighbours_A": {"Ta": [2.09, 2.1, 2.15, 2.24, 2.24, 2.24]}, "next_atom_beyond_those_A": 3.63, "Voronoi_volume_A3": 10.6, "Bader_charge_e": -1.82}, "over_the_lowest_form_eV": {"r²SCAN": 0.36}}, {"form": "G", "N": {"height_A": 1.23, "neighbours_A": {"Ta": [2.09, 2.1, 2.15, 2.24, 2.24, 2.24]}, "next_atom_beyond_those_A": 3.63, "Voronoi_volume_A3": 10.6, "Bader_charge_e": -1.82}, "over_the_lowest_form_eV": {"r²SCAN": 0.37}}, {"form": "H", "N": {"height_A": 3.07, "neighbours_A": {"Ta": [2.01, 2.02, 2.17, 2.19, 2.3, 2.38]}, "next_atom_beyond_those_A": 3.52, "Voronoi_volume_A3": 10.4, "Bader_charge_e": -1.81}, "over_the_lowest_form_eV": {"r²SCAN": 1.12}}, {"form": "I", "N": {"height_A": 2.06, "neighbours_A": {"Ta": [1.99, 2.01, 2.15, 2.16, 2.19]}, "next_atom_beyond_those_A": 3.38, "Voronoi_volume_A3": 11.5, "Bader_charge_e": -1.72}, "over_the_lowest_form_eV": {"r²SCAN": 1.29}}], "lowest_form_over_the_lowest_state_of_N_here_eV": {"r²SCAN": 0.0, "PBEsol": 0.0, "RPBE": 0.0}, "main_hops": [{"hop": 1, "between_forms": ["D", "G"], "atoms_that_move_A": [["N", 2.22]], "N_at_the_top": {"height_A": 1.34, "neighbours_A": {"Ta": [2.05, 2.09, 2.09, 2.19]}, "next_atom_beyond_those_A": 2.9, "Voronoi_volume_A3": 12.6, "Bader_charge_e": -1.64}, "top_over_its_two_ends_eV": {"r²SCAN": [1.88, 1.56]}, "top_over_the_lowest_form_eV": {"r²SCAN": 1.93}}, {"hop": 2, "between_forms": ["B", "F"], "atoms_that_move_A": [["N", 2.22]], "N_at_the_top": {"height_A": 1.32, "neighbours_A": {"Ta": [2.04, 2.09, 2.09, 2.18]}, "next_atom_beyond_those_A": 2.9, "Voronoi_volume_A3": 12.6, "Bader_charge_e": -1.64}, "top_over_its_two_ends_eV": {"r²SCAN": [1.91, 1.58]}, "top_over_the_lowest_form_eV": {"r²SCAN": 1.94}}, {"hop": 3, "between_forms": ["E", "H"], "atoms_that_move_A": [["N", 1.69]], "N_at_the_top": {"height_A": 3.22, "neighbours_A": {"Ta": [2.01, 2.02, 2.03, 2.15]}, "next_atom_beyond_those_A": 2.61, "Voronoi_volume_A3": 11.7, "Bader_charge_e": -1.69}, "top_over_its_two_ends_eV": {"r²SCAN": [1.75, 0.86]}, "top_over_the_lowest_form_eV": {"r²SCAN": 1.98}}, {"hop": 4, "between_forms": ["D", "I"], "atoms_that_move_A": [["N", 1.87]], "N_at_the_top": {"height_A": 1.7, "neighbours_A": {"Ta": [2.01, 2.06, 2.23, 2.25, 2.41]}, "next_atom_beyond_those_A": 2.99, "Voronoi_volume_A3": 12.0, "Bader_charge_e": -1.68}, "top_over_its_two_ends_eV": {"r²SCAN": [1.96, 0.72]}, "top_over_the_lowest_form_eV": {"r²SCAN": 2.01}}], "lowest_route_along_[1-10]": {"highest_hop": 4, "migration_barrier_eV": {"r²SCAN": 2.01, "PBEsol": 2.02, "RPBE": 1.81}}, "lowest_route_along_[22-1]": {"highest_hop": 4, "migration_barrier_eV": {"r²SCAN": 2.01, "PBEsol": 2.02, "RPBE": 1.81}}}], "result": {"in the perfect crystal": {"carried_in_r²SCAN_by": "N as an interstitial", "activation_energy_eV": {"r²SCAN": 1.55, "PBEsol": 1.55, "RPBE": 1.39}}, "along [1-10]": {"carried_in_r²SCAN_by": "N as an interstitial", "activation_energy_eV": {"r²SCAN": 2.01, "PBEsol": 2.02, "RPBE": 1.81}}, "along [22-1]": {"carried_in_r²SCAN_by": "N as an interstitial", "activation_energy_eV": {"r²SCAN": 2.01, "PBEsol": 2.02, "RPBE": 1.81}}, "segregation_energy_eV_negative_if_bound": {"r²SCAN": -0.5, "PBEsol": -0.56, "RPBE": -0.49}, "easiest_top_over_the_lowest_state_in_the_perfect_crystal_eV": {"r²SCAN": 1.51, "PBEsol": 1.47, "RPBE": 1.31}, "easiest_direction_less_the_perfect_crystal_eV": {"r²SCAN": 0.46, "PBEsol": 0.47, "RPBE": 0.42}, "agreement": "The methods agree on the sign. In r²SCAN, PBEsol and RPBE the activation energy is higher along the boundary. They span 0.05 eV, or 11% of the largest.", "with_the_segregation_energy_counted": {"about": "That difference plus the segregation energy is the change in the activation energy of the flux of N, while it's dilute and in equilibrium with the perfect crystal. A strongly bound one soon fills its sites, and then gains less.", "easiest_direction_less_the_perfect_crystal_eV": {"r²SCAN": -0.03, "PBEsol": -0.09, "RPBE": -0.08}, "agreement": "In PBEsol and RPBE that flux has a lower activation energy along the boundary. In r²SCAN the difference is within 0.05 eV of zero. They span 0.06 eV, or 67% of the largest."}, "log10_rates": {"about": "The common logarithm of (kT/h) exp(−E/kT), per second, with that activation energy as E. The prefactor is assumed, and entropies and correlation are left out, so it may be off by a few powers of ten.", "at_100_C": {"easiest direction": {"r²SCAN": -14.3, "PBEsol": -14.4, "RPBE": -11.6, "spread": 2.8}, "perfect crystal": {"r²SCAN": -8.0, "PBEsol": -8.0, "RPBE": -5.9, "spread": 2.1}}, "at_400_C": {"easiest direction": {"r²SCAN": -1.9, "PBEsol": -2.0, "RPBE": -0.4, "spread": 1.6}, "perfect crystal": {"r²SCAN": 1.5, "PBEsol": 1.5, "RPBE": 2.7, "spread": 1.2}}}}, "structures": {"of": "N as an interstitial, at the boundary, relaxed in r²SCAN", "cell_A": [[7.0106, -4.9572, 0.0], [7.0106, 4.9572, 0.0], [0.0, 0.0, 26.3652]], "boundary_at_z_A": 13.18, "symbols": "Ta Ta Ta Ta Ta Ta Ta Ta Ta Ta Ta Ta Ta Ta Ta Ta Ta Ta Ta Ta Ta Ta Ta Ta Ta Ta Ta Ta Ta Ta Ta Ta Ta Ta Ta Ta Ta Ta Ta Ta Ta Ta Ta Ta Ta Ta Ta Ta Ta Ta Ta Ta Ta Ta Ta Ta Ta Ta Ta Ta Ta Ta Ta Ta Ta Ta Ta Ta Ta Ta Ta Ta Ta Ta Ta Ta Ta Ta Ta Ta Ta Ta Ta Ta Ta Ta Ta Ta Ta Ta Ta Ta Ta Ta Ta Ta Ta Ta Ta Ta N", "lowest_form_A": [[4.65, -1.36, 0.0], [6.61, 0.83, 0.0], [8.02, -3.71, 0.0], [9.34, -1.12, 0.0], [12.1, 0.83, 0.0], [9.35, 1.74, 0.0], [7.04, 3.59, 0.0], [3.67, 1.25, 0.0], [2.34, -0.85, 1.51], [6.89, -1.75, 1.57], [4.79, 3.21, 1.57], [4.79, 3.21, 24.79], [6.89, -1.75, 24.8], [2.34, -0.85, 24.85], [9.34, 0.33, 2.38], [6.88, -4.62, 2.43], [4.8, 0.34, 2.42], [9.35, -2.7, 2.71], [7.17, 2.41, 2.89], [4.5, -2.55, 2.89], [11.65, -0.27, 3.89], [7.02, -0.27, 3.89], [2.33, -0.24, 4.08], [6.99, -2.98, 4.63], [4.66, 2.0, 4.63], [9.34, 1.97, 4.67], [9.34, -0.85, 5.33], [6.94, 4.14, 5.41], [4.72, -0.82, 5.39], [7.02, 1.38, 6.18], [11.65, 1.38, 6.18], [2.32, 1.4, 6.23], [11.64, -1.34, 7.01], [2.33, -1.36, 6.95], [7.02, -1.38, 6.96], [9.36, 0.88, 7.8], [6.94, -4.12, 7.76], [4.68, 0.87, 7.74], [4.66, -1.96, 8.53], [9.32, -1.93, 8.54], [6.98, 3.05, 8.52], [11.63, 0.28, 9.3], [7.01, 0.37, 9.07], [2.32, 0.27, 9.13], [9.33, 2.72, 10.45], [7.1, -2.39, 10.3], [4.51, 2.58, 10.26], [9.19, -0.29, 10.89], [6.87, 4.63, 10.78], [4.83, -0.33, 10.75], [9.35, -4.04, 11.68], [6.9, 1.76, 11.59], [11.77, 1.72, 11.62], [9.37, 1.15, 13.22], [6.7, -0.81, 13.12], [7.05, -3.59, 13.21], [9.42, -1.76, 13.25], [3.72, -1.24, 13.18], [5.14, 4.11, 13.22], [4.67, 1.38, 13.2], [1.04, -1.23, 13.2], [11.82, 1.76, 14.76], [6.92, 1.76, 14.76], [9.38, -4.11, 14.72], [4.84, -0.34, 15.62], [6.92, 4.62, 15.63], [9.35, -0.33, 15.6], [4.53, 2.56, 16.08], [7.2, -2.41, 16.11], [9.38, 2.71, 15.91], [2.36, 0.25, 17.28], [7.05, 0.28, 17.1], [11.68, 0.28, 17.09], [7.02, 2.98, 17.84], [9.37, -1.96, 17.89], [4.7, -1.98, 17.83], [4.75, 0.84, 18.6], [6.97, -4.12, 18.61], [9.36, 0.86, 18.54], [7.04, -1.37, 19.38], [2.35, -1.39, 19.42], [11.68, -1.36, 19.38], [2.35, 1.39, 20.15], [11.67, 1.37, 20.19], [7.04, 1.37, 20.19], [4.74, -0.83, 20.97], [6.96, 4.12, 20.97], [9.36, -0.85, 21.03], [9.36, 1.96, 21.69], [4.69, 1.98, 21.74], [7.01, -2.98, 21.74], [2.35, -0.25, 22.29], [7.04, -0.28, 22.47], [11.67, -0.28, 22.47], [4.51, -2.56, 23.48], [7.18, 2.4, 23.48], [9.35, -2.7, 23.65], [4.8, 0.34, 23.94], [6.89, -4.62, 23.94], [9.35, 0.32, 23.98], [7.0, -0.36, 11.08]], "top_of_the_easiest_route_A": [[4.65, -1.36, 0.0], [6.61, 0.83, 0.0], [8.02, -3.71, 0.0], [9.34, -1.12, 0.0], [12.1, 0.83, 0.0], [9.35, 1.74, 0.0], [7.04, 3.59, 0.0], [3.67, 1.25, 0.0], [2.34, -0.85, 1.51], [6.89, -1.75, 1.57], [4.79, 3.21, 1.57], [4.79, 3.21, 24.79], [6.89, -1.75, 24.8], [2.34, -0.85, 24.85], [9.35, 0.32, 2.38], [6.89, -4.62, 2.42], [4.81, 0.34, 2.43], [9.35, -2.7, 2.71], [7.19, 2.39, 2.88], [4.51, -2.56, 2.89], [11.67, -0.28, 3.89], [7.04, -0.29, 3.9], [2.36, -0.24, 4.09], [7.04, -2.98, 4.63], [4.69, 1.97, 4.64], [9.36, 1.96, 4.68], [9.35, -0.87, 5.33], [6.99, 4.12, 5.4], [4.73, -0.83, 5.41], [7.02, 1.36, 6.18], [11.7, 1.35, 6.16], [2.37, 1.38, 6.25], [11.7, -1.42, 6.95], [2.37, -1.37, 6.99], [7.04, -1.39, 6.98], [9.31, 0.81, 7.73], [7.06, -4.14, 7.73], [4.7, 0.83, 7.86], [4.69, -1.99, 8.49], [9.38, -1.99, 8.57], [7.04, 2.99, 8.52], [11.68, 0.25, 9.08], [7.04, 0.27, 9.25], [2.41, 0.26, 9.36], [9.44, 2.51, 10.2], [6.91, -2.48, 10.14], [4.69, 2.8, 10.47], [9.23, -0.24, 10.76], [7.08, 4.63, 10.73], [4.89, -0.6, 10.92], [9.13, -3.01, 11.65], [7.09, 1.77, 11.6], [11.68, 0.95, 11.66], [9.36, 1.43, 13.21], [7.43, -0.79, 13.22], [6.97, -3.57, 13.2], [10.36, -1.18, 13.2], [4.74, -1.8, 13.36], [6.03, 3.72, 13.18], [4.59, 1.15, 13.11], [1.98, -0.73, 13.2], [11.68, 0.83, 14.73], [7.09, 1.75, 14.75], [9.2, -3.15, 14.77], [4.64, -0.24, 15.56], [7.12, 4.62, 15.62], [9.21, -0.32, 15.64], [4.66, 2.72, 15.9], [6.78, -2.37, 16.08], [9.5, 2.55, 16.12], [2.33, 0.29, 17.08], [6.97, 0.3, 17.09], [11.66, 0.26, 17.3], [7.0, 2.98, 17.83], [9.32, -1.97, 17.84], [4.65, -1.94, 17.88], [4.67, 0.86, 18.53], [7.03, -4.11, 18.6], [9.28, 0.84, 18.61], [6.99, -1.36, 19.37], [2.33, -1.34, 19.37], [11.66, -1.4, 19.42], [2.33, 1.41, 20.15], [11.66, 1.36, 20.2], [7.0, 1.37, 20.19], [4.71, -0.82, 20.96], [6.97, 4.13, 20.96], [9.32, -0.85, 21.03], [9.34, 1.97, 21.68], [4.67, 1.98, 21.73], [7.0, -2.97, 21.74], [2.33, -0.24, 22.28], [7.02, -0.28, 22.47], [11.66, -0.27, 22.48], [4.5, -2.55, 23.48], [7.18, 2.4, 23.48], [9.34, -2.7, 23.65], [4.8, 0.34, 23.93], [6.88, -4.62, 23.94], [9.34, 0.33, 23.98], [3.12, 0.16, 11.48]]}, "run_times": ["search for forms and paths on the learned potential PET-MAD, 14 runs (100 to 129 atoms): 2 to 931 s each on 8 vCPUs (AMD EPYC, Intel Xeon).", "search for forms and paths on the learned potential PET-MAD (101 atoms): 2,633 s on 16 vCPUs (Intel Xeon).", "force constants on the learned potential PET-MAD, from which DFT's optimiser starts, 14 runs (100 to 101 atoms): 35 to 103 s each on 8 vCPUs (AMD EPYC, Intel Xeon).", "r²SCAN relaxations of forms, paths and saddles in the DFT code, 19 runs (100 to 101 atoms): 17 to 185 s each on one H100.", "r²SCAN single point, with a search for lower electronic states, in the DFT code, 20 runs (100 to 129 atoms): 52 to 79 s each on one H100.", "PBEsol stresses of the perfect crystal, for its lattice, in the DFT code (1 atoms): 38 s on 16 vCPUs (Intel Xeon).", "PBEsol single point, with a search for lower electronic states, in the DFT code, 11 runs (100 to 129 atoms): 18 to 31 s each on one H100.", "RPBE stresses of the perfect crystal, for its lattice, in the DFT code (1 atoms): 9 s on 16 vCPUs (Intel Xeon).", "RPBE single point, with a search for lower electronic states, in the DFT code, 11 runs (100 to 129 atoms): 19 to 36 s each on one H100.", "r²SCAN relaxations of forms, paths and saddles in the DFT code, in which at least one calculation stopped for want of memory, 3 runs: 524 to 767 s each on 8 vCPUs (Intel Xeon).", "r²SCAN relaxations of forms, paths and saddles in the DFT code, 3 runs (128 to 129 atoms): 383 to 1,519 s each on 16 vCPUs (AMD EPYC, Intel Xeon)."]}